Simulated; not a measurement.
{"title": "A radical breaks one of a surface atom's bonds (the etchant: Cl; the surface: Ge(110), with one H on each top Ge atom; the site: 1; the bond: to *Ge (a back bond); the atom's end groups: Cl₃; the atom's bonds to the solid: 1; the atom that the radical attacks: the reacting one; the earlier steps: 2 × HCl)", "sort": "a radical breaks one of a surface atom's bonds", "series": [{"series": "A radical breaks one of a surface atom's bonds (the etchant: Cl; the atom's end groups: Cl₃; the atom's bonds to the solid: 1; the atom that the radical attacks: the reacting one; the earlier steps: 2 × HCl; the kind of bond: one to the solid)", "what_changes": "the surface and its site", "here": "Ge(110), with one H on each top Ge atom; site 1; (*Ge)GeCl₃; bond to *Ge (a back bond)"}, {"series": "A radical breaks one of a surface atom's bonds (the etchant: Cl; the surface: Ge(110), with one H on each top Ge atom; the site: 1; the atom's end groups at first: Cl; the atom that the radical attacks: the reacting one; the kind of bond: one to the solid; the earlier steps' gas: HCl)", "what_changes": "the number of earlier steps on that atom, and where an atom has unlike bonds the one that breaks", "here": "2, (*Ge)GeCl₃, bond to *Ge (a back bond)"}, {"series": "A radical breaks one of a surface atom's bonds (the etchant: X; the surface: Ge(110), with one H on each top Ge atom; the site: 1; the bond: to *Ge (a back bond); the atom's end groups: X₃; the atom's bonds to the solid: 1; the atom that the radical attacks: the reacting one; the earlier steps: 2 × HX)", "what_changes": "the halogen X", "here": "Cl"}], "method": "The structures were to be converged with r²SCAN+rVV10 on a slab, in the DFT code, after any search for them with a learned potential.", "no_result": "The step wasn't searched, since the product of the earlier step (*Ge)(*GeH)GeCl₂ + HCl(g) → (*Ge)GeCl₃ + *GeH₂ rearranged as it relaxed. ", "run_times": ["r²SCAN+rVV10 relaxation, with the learned potential PET-MAD choosing the steps, 6 runs (84 to 88 atoms): 64 to 373 s each on 16 vCPUs (AMD EPYC, Intel Xeon).", "r²SCAN+rVV10 single point, with a search for lower electronic states, 6 runs (84 to 88 atoms): 164 to 346 s each on 16 vCPUs (AMD EPYC 9755, Intel Xeon, Intel Xeon 6975P-C).", "search for the lowest product with the learned potential PET-MAD and D3(BJ), 3 runs (86 to 88 atoms): 150 to 211 s each on 16 vCPUs (AMD EPYC, Intel Xeon).", "r²SCAN+rVV10 relaxation of a molecule in the DFT code, with the learned potential PET-MAD choosing the steps (2 atoms): 11 s on 8 vCPUs (AMD EPYC).", "r²SCAN+rVV10 single point of a molecule in the DFT code, with a search for lower electronic states (2 atoms): 14 s on 8 vCPUs (AMD EPYC)."]}